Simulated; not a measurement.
{"series": "Ordered monolayers: R = 11-hydroxyundecyl; bare Cu₂O(111); 4.84 molecules per nm²", "what_changes": "the head", "about": "These values are gathered from the members' own records, and the series may have further members that aren't given here. A pair of members is compared in the methods that have both. The methods disagree on it if two put it in opposite orders, each by more than any stated margin, and it's otherwise too close to tell if one is within that margin. Signs are counted likewise. A percentage is null where the mean size is within the margin. Agreement between methods doesn't show that they're right.", "quantities": [{"quantity": "the energy of the equation, per molecule, in eV", "members": [{"member": "R–COOH → RCOO* + H*", "note": "Not every molecule has a bond to the face, going by distances. Protons moved as it relaxed. In each cell the molecules have given 2 to the face, where by the equation they give 3. The values are of the relaxed structure. One of the face's Cu has moved by 1.2 Å under the layer, and the values include that change of the face.", "rev-vdW-DF2": -2.25, "r²SCAN+rVV10": -2.38, "optB88-vdW": -2.75, "BEEF-vdW": -1.75}, {"member": "R–PO(OH)₂ → RPO₃H* + H*", "note": "Not every molecule has a bond to the face, going by distances. Protons moved as it relaxed. In each cell the molecules have given 2 to the face, where by the equation they give 3. The values are of the relaxed structure. One of the face's Cu has moved by 0.9 Å under the layer, and the values include that change of the face.", "rev-vdW-DF2": -2.9, "r²SCAN+rVV10": -3.09, "optB88-vdW": -3.42, "BEEF-vdW": -2.28}, {"member": "R–SH → RS* + H*", "note": "The molecules have pulled 1 Cu a cell out of the face, so they may go on to etch it.", "rev-vdW-DF2": -2.62, "r²SCAN+rVV10": -2.78, "optB88-vdW": -3.04, "BEEF-vdW": -2.18}], "agreement": {"margin": 0.1, "r²SCAN+rVV10 against rev-vdW-DF2": {"on_each_member's_sign": {"agree": 3, "disagree": 0}, "on_each_pair's_order": {"agree": 3, "disagree": 0}, "mean_difference": -0.16, "mean_absolute_difference_as_percent_of_the_mean_size": 6.2, "mean_absolute_difference_in_changes_between_members_as_percent_of_their_mean_size": 9.2}, "optB88-vdW against rev-vdW-DF2": {"on_each_member's_sign": {"agree": 3, "disagree": 0}, "on_each_pair's_order": {"agree": 3, "disagree": 0}, "mean_absolute_difference_as_percent_of_the_mean_size": 18.5, "mean_absolute_difference_in_changes_between_members_as_percent_of_their_mean_size": 15.4}, "BEEF-vdW against rev-vdW-DF2": {"on_each_member's_sign": {"agree": 3, "disagree": 0}, "on_each_pair's_order": {"agree": 2, "disagree": 0, "too_close_to_tell": 1}, "mean_difference": 0.52, "mean_absolute_difference_as_percent_of_the_mean_size": 20.1, "mean_absolute_difference_in_changes_between_members_as_percent_of_their_mean_size": 27.7}}}, {"quantity": "the change of work function, in eV"}]}